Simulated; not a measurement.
{"material": "P-3m1 CaMg₂Sb₂(0001) on R-3 ScCl₃(0001)", "family": "junctions of semiconductors and insulators", "design": {"substrate": "ScCl3", "film": "CaMg2Sb2", "fit": 1}, "method": "One abrupt interface between two stoichiometric slabs in vacuum, at 0 K, with the film strained to the substrate. Indices are on the axes of each space group's standard setting. Each crystal was relaxed beforehand in r²SCAN+rVV10 in VASP. The learned potential PET-MAD ranked its faces and endings, and with D3 chose the arrangement, and but for magnetic metals and some other magnets set the film's thinning and inner displacements and each slab's far face, which DFT holds as they are. r²SCAN+rVV10 in our DFT code (PAW, 480 eV, dipole correction) relaxed up to 6 Å on each side of the interface, and the same atoms of each slab alone, for up to three pairs of endings. The values are those of the pair with the highest work of separation less the cost of its two cuts, which is the potential's less what the bare slabs gain in DFT. Band edges are those of the unstrained bulk crystals in HSE06, plus any spin–orbit shift from r²SCAN in VASP, lined up by the atoms' potentials in each slab's middle, and followed to the interface along any field there.", "check_against_measurements": {"summary": "The valence offsets were compared with published measurements on 103 pairs, whatever face was measured, and the conduction offsets on 40, many of them derived from measured gaps. They were 0.91 and 0.93 eV off (root mean square). Half of the valence offsets were within 0.38 eV, but 19 missed by over 1 eV, and the worst by 3.9 eV. Sorted afterwards, those with a face that is said to be made neutral by a partly filled plane, or with a warning of a field, did no better than predicting no change, and those with a gap of over 6 eV were about 1.2 eV off. The work and the dipole are unchecked. About a fifth of the library was added after this comparison: most of its magnets, ordered alloys and semimetals, every crystal of over 24 atoms, and those with Pr, Nd or a noble gas.", "properties": {"valence offset": {"bar": "missed, with a mean error in a change of 0.92 eV, against a bar of 0.35 and 1.76 for predicting no change", "least_change_taken_as_resolved": "0.95 eV"}, "conduction offset": {"bar": "missed, with a mean error in a change of 0.70 eV, against a bar of 0.35 and 1.42 for predicting no change", "least_change_taken_as_resolved": "0.95 eV"}}}, "known_limit": "Our DFT code often warns that a k-mesh, which is shifted off Γ, lacks the crystal's symmetry. For 107 bulk crystals with that warning, the HSE06 gaps were within 0.1 eV of VASP's. Its effect on the slabs is untested.", "warnings": ["Nothing tests how far the two crystals would react in time, or whether this interface could be grown. Other faces, endings or oxygen contents can give very different values."], "substrate": {"formula": "ScCl3", "space_group": "R-3", "lattice_lengths_A": [6.348, 6.348, 17.608], "face": "(0001)", "cells_in_the_ending": 1, "outer_planes_before_relaxing": "Cl₃, Sc₂ at 1.4 Å, Cl₃ at 2.8 Å", "on_the_relaxed_bare_face": "each element's outermost atom lies at a depth of 0.0 Å for Cl and 1.4 Å for Sc", "hse06_gap_eV": 5.15, "r2scan_rvv10_gap_without_spin_orbit_coupling_eV": 4.08, "spin_orbit_coupling_included": false, "bare_ionisation_energy_eV": 8.85, "bare_electron_affinity_eV": 3.7}, "film": {"formula": "CaMg2Sb2", "space_group": "P-3m1", "lattice_lengths_A": [4.652, 4.652, 7.538], "face": "(0001)", "cells_in_the_ending": 1, "outer_planes_before_relaxing": "Mg, Sb at 0.9 Å, Ca at 2.8 Å", "on_the_relaxed_bare_face": "each element's outermost atom lies at a depth of 0.0 Å for Mg, 0.5 Å for Sb and 2.4 Å for Ca", "note": "The lattice lengths are the unstrained crystal's, and the bare levels the strained film's.", "hse06_gap_eV": 1.17, "r2scan_rvv10_gap_without_spin_orbit_coupling_eV": 1.15, "spin_orbit_coupling_included": true, "bare_ionisation_energy_eV": 4.24, "bare_electron_affinity_eV": 3.07}, "fit": "7 cells of CaMg₂Sb₂(0001) on 4 of ScCl₃(0001), with [5-4-10] along [1-210], in 139.6 Å² and 233 atoms; the film is strained by +3.2% and +3.2% in the plane and −1.9% along its normal", "values": {"valence_offset_eV": 4.46, "conduction_offset_eV": 0.48, "work_of_separation_J_per_m2": 0.21, "shortest_distance_across_A": 2.78, "interface_dipole_eV": -0.15, "alignment": "staggered (type II), with the lower conduction edge in ScCl₃ and the higher valence edge in CaMg₂Sb₂"}, "standard_errors": {}, "definitions": {"valence_offset_eV": "The film's valence edge less the substrate's.", "conduction_offset_eV": "The film's conduction edge less the substrate's.", "work_of_separation_J_per_m2": "The energy to part the interface into two relaxed slabs, with the film still strained.", "shortest_distance_across_A": "The shortest distance between an atom of the substrate and one of the film.", "interface_dipole_eV": "How far joining raises the film's levels against the substrate's, from where a common vacuum level puts them."}, "search": ["the learned potential PET-MAD, with D3's dispersion, relaxed 32 placings, and has a work of separation of 0.37 J/m² for this one", "ScCl₃ ends, before relaxing and in one cell of its face, in Cl₃, Sc₂ at 1.4 Å, Cl₃ at 2.8 Å", "CaMg₂Sb₂ ends, before relaxing and in one cell of its face, in Mg, Sb at 0.9 Å, Ca at 2.8 Å"], "other_endings": [], "bonding": "shortest distance across 2.78 Å (Mg–Cl, the film's atom first); contacts within 1.17 times their covalent radii and 0.7 Å of both atoms' shortest: Mg–Cl 2.1 per nm² at 2.78–2.84 Å", "structure": {"cell_A": [[12.696, 0.0, 0.0], [-6.348, 10.995, 0.0], [0.0, 0.0, 57.6]], "symbols": "Cl Cl Cl Sc Sc Cl Cl Cl Cl Cl Cl Sc Sc Cl Cl Cl Cl Cl Cl Sc Sc Cl Cl Cl Cl Cl Cl Sc Sc Cl Cl Cl Cl Cl Cl Sc Sc Cl Cl Cl Cl Cl Cl Sc Sc Cl Cl Cl Cl Cl Cl Sc Sc Cl Cl Cl Cl Cl Cl Sc Sc Cl Cl Cl Cl Cl Cl Sc Sc Cl Cl Cl Cl Cl Cl Sc Sc Cl Cl Cl Cl Cl Cl Sc Sc Cl Cl Cl Cl Cl Cl Sc Sc Cl Cl Cl Cl Cl Cl Sc Sc Cl Cl Cl Cl Cl Cl Sc Sc Cl Cl Cl Cl Cl Cl Sc Sc Cl Cl Cl Cl Cl Cl Sc Sc Cl Cl Cl Mg Sb Ca Sb Mg Mg Sb Ca Sb Mg Mg Sb Ca Sb Mg Mg Sb Ca Sb Mg Mg Sb Ca Sb Mg Mg Sb Ca Sb Mg Mg Sb Ca Sb Mg Mg Sb Ca Sb Mg Mg Sb Ca Sb Mg Mg Sb Ca Sb Mg Mg Sb Ca Sb Mg Mg Sb Ca Sb Mg Mg Sb Ca Sb Mg Mg Sb Ca Sb Mg Mg Sb Ca Sb Mg Mg Sb Ca Sb Mg Mg Sb Ca Sb Mg Mg Sb Ca Sb Mg Mg Sb Ca Sb Mg Mg Sb Ca Sb Mg Mg Sb Ca Sb Mg", "substrate_atoms": 128, "positions_from_the_learned_potential_A": [[4.08, 3.67, 7.27], [4.31, 0.13, 7.27], [1.13, 1.7, 7.27], [3.17, 1.83, 8.69], [12.69, 0.0, 8.69], [2.26, 3.66, 10.1], [5.21, 1.71, 10.11], [2.04, 0.13, 10.1], [0.92, 1.83, 13.17], [-2.05, 3.78, 13.17], [1.13, 5.38, 13.17], [-3.17, 5.5, 14.59], [-0.0, 3.67, 14.59], [-0.92, 1.83, 16.0], [-1.13, 5.38, 16.0], [2.05, 3.79, 16.0], [4.09, 0.0, 19.04], [1.13, 1.95, 19.04], [4.3, 3.54, 19.04], [-0.0, 3.67, 20.46], [3.17, 1.83, 20.46], [-0.92, 5.5, 21.87], [2.05, 3.55, 21.87], [-1.13, 1.95, 21.87], [4.15, 3.7, 24.92], [4.24, 0.07, 24.91], [1.07, 1.8, 24.9], [3.15, 1.86, 26.24], [-0.04, 0.12, 26.32], [2.28, 3.66, 27.74], [5.16, 1.73, 27.72], [2.02, 0.2, 27.74], [0.91, 9.16, 7.27], [1.13, 5.63, 7.27], [-2.04, 7.2, 7.27], [-0.0, 7.33, 8.69], [9.52, 5.5, 8.69], [-0.92, 9.16, 10.1], [2.04, 7.21, 10.11], [-1.13, 5.63, 10.1], [-2.25, 7.33, 13.17], [-5.22, 9.28, 13.17], [-2.05, 10.88, 13.17], [-6.35, 11.0, 14.59], [-3.17, 9.16, 14.59], [-4.09, 7.33, 16.0], [-4.3, 10.88, 16.0], [-1.13, 9.28, 16.0], [0.92, 5.5, 19.04], [-2.05, 7.45, 19.04], [1.13, 9.04, 19.04], [-3.17, 9.16, 20.46], [-0.0, 7.33, 20.46], [-4.09, 10.99, 21.87], [-1.13, 9.04, 21.87], [-4.3, 7.45, 21.87], [0.99, 9.16, 25.02], [1.2, 5.63, 24.94], [-1.99, 7.24, 24.82], [-0.02, 7.3, 26.29], [9.5, 5.52, 26.14], [-0.94, 9.1, 27.76], [2.03, 7.13, 27.88], [-1.17, 5.54, 27.61], [10.43, 3.67, 7.27], [10.66, 0.13, 7.27], [7.48, 1.7, 7.27], [9.52, 1.83, 8.69], [6.34, 0.0, 8.69], [8.6, 3.66, 10.1], [11.56, 1.71, 10.11], [8.39, 0.13, 10.1], [7.27, 1.83, 13.17], [4.3, 3.78, 13.17], [7.47, 5.38, 13.17], [3.17, 5.5, 14.59], [6.35, 3.67, 14.59], [5.43, 1.83, 16.0], [5.22, 5.38, 16.0], [8.4, 3.79, 16.0], [10.44, 0.0, 19.04], [7.48, 1.95, 19.04], [10.65, 3.54, 19.04], [6.35, 3.67, 20.46], [9.52, 1.83, 20.46], [5.43, 5.5, 21.87], [8.39, 3.55, 21.87], [5.22, 1.95, 21.87], [10.4, 3.64, 24.81], [10.57, 0.08, 24.99], [7.39, 1.66, 24.9], [9.44, 1.89, 26.25], [-0.09, 10.98, 26.32], [8.51, 3.76, 27.59], [11.46, 1.8, 27.74], [8.26, 0.23, 27.87], [7.25, 9.16, 7.27], [7.48, 5.63, 7.27], [4.31, 7.2, 7.27], [6.34, 7.33, 8.69], [3.17, 5.5, 8.69], [5.43, 9.16, 10.1], [8.39, 7.21, 10.11], [5.22, 5.63, 10.1], [4.09, 7.33, 13.17], [1.13, 9.28, 13.17], [4.3, 10.88, 13.17], [-0.0, 11.0, 14.59], [3.17, 9.16, 14.59], [2.25, 7.33, 16.0], [2.05, 10.88, 16.0], [5.22, 9.28, 16.0], [7.27, 5.5, 19.04], [4.3, 7.45, 19.04], [7.47, 9.04, 19.04], [3.17, 9.16, 20.46], [6.35, 7.33, 20.46], [2.25, 10.99, 21.87], [5.22, 9.04, 21.87], [2.05, 7.45, 21.87], [7.22, 9.28, 24.92], [7.42, 5.71, 24.82], [4.26, 7.32, 25.02], [6.38, 7.4, 26.28], [3.24, 5.49, 26.33], [5.5, 9.26, 27.86], [8.47, 7.26, 27.62], [5.3, 5.69, 27.76], [8.52, 3.04, 50.33], [6.7, 5.13, 49.82], [-3.27, 5.66, 47.91], [8.52, 3.05, 46.16], [6.7, 5.14, 45.28], [8.52, 3.05, 43.27], [6.7, 5.14, 42.39], [9.42, 5.66, 40.58], [8.52, 3.05, 38.76], [6.7, 5.14, 37.88], [8.52, 3.05, 35.87], [6.7, 5.14, 35.01], [9.42, 5.66, 33.21], [8.51, 3.03, 31.38], [6.68, 5.14, 30.79], [3.08, 9.32, 50.33], [7.61, 0.42, 49.82], [10.33, 0.95, 47.91], [3.07, 9.33, 46.16], [7.61, 0.43, 45.28], [3.08, 9.33, 43.27], [7.61, 0.43, 42.39], [10.33, 0.95, 40.58], [3.07, 9.33, 38.76], [7.61, 0.43, 37.88], [3.08, 9.33, 35.87], [7.61, 0.43, 35.02], [10.32, 0.91, 33.19], [3.08, 9.32, 31.38], [7.65, 0.41, 30.58], [-1.46, 10.89, 50.33], [3.08, 1.99, 49.82], [5.8, 2.52, 47.91], [-1.46, 10.9, 46.16], [3.07, 2.0, 45.28], [-1.46, 10.9, 43.27], [3.08, 2.0, 42.39], [5.8, 2.52, 40.58], [-1.46, 10.9, 38.76], [3.07, 2.0, 37.88], [-1.46, 10.9, 35.87], [3.08, 2.0, 35.02], [5.81, 2.5, 33.19], [-1.44, 10.91, 31.36], [3.07, 2.0, 30.78], [3.98, 4.61, 50.33], [2.17, 6.71, 49.82], [4.89, 7.23, 47.91], [3.98, 4.62, 46.16], [2.17, 6.71, 45.28], [3.98, 4.62, 43.27], [2.17, 6.71, 42.39], [4.89, 7.23, 40.58], [3.98, 4.62, 38.76], [2.17, 6.71, 37.88], [3.98, 4.62, 35.87], [2.17, 6.71, 35.03], [4.86, 7.25, 33.19], [3.95, 4.63, 31.38], [2.15, 6.74, 30.58], [-0.55, 6.18, 50.33], [-2.37, 8.28, 49.82], [0.36, 8.81, 47.91], [-0.55, 6.19, 46.16], [-2.37, 8.28, 45.28], [-0.55, 6.19, 43.27], [-2.37, 8.28, 42.39], [0.35, 8.8, 40.58], [-0.55, 6.19, 38.76], [-2.37, 8.28, 37.88], [-0.55, 6.19, 35.87], [-2.36, 8.28, 35.01], [0.39, 8.81, 33.19], [-0.54, 6.2, 31.4], [-2.36, 8.29, 30.78], [7.61, 7.75, 50.33], [5.8, 9.85, 49.82], [-4.18, 10.38, 47.91], [7.61, 7.76, 46.16], [5.79, 9.85, 45.28], [7.61, 7.76, 43.27], [5.8, 9.85, 42.39], [-4.18, 10.38, 40.58], [7.61, 7.76, 38.76], [5.79, 9.85, 37.88], [7.61, 7.76, 35.87], [5.8, 9.85, 35.03], [-4.2, 10.37, 33.2], [7.6, 7.76, 31.39], [5.77, 9.81, 30.59], [0.36, 1.47, 50.33], [-1.46, 3.56, 49.82], [1.26, 4.09, 47.91], [0.35, 1.47, 46.16], [-1.46, 3.57, 45.28], [0.35, 1.47, 43.27], [-1.46, 3.57, 42.39], [1.26, 4.09, 40.58], [0.35, 1.47, 38.76], [-1.46, 3.57, 37.88], [0.35, 1.47, 35.87], [-1.46, 3.57, 35.01], [1.27, 4.11, 33.2], [0.35, 1.44, 31.36], [-1.46, 3.57, 30.82]], "relaxed_positions_A": [[4.08, 3.67, 7.27], [4.31, 0.13, 7.27], [1.13, 1.7, 7.27], [3.17, 1.83, 8.69], [12.69, 0.0, 8.69], [2.26, 3.66, 10.1], [5.21, 1.71, 10.11], [2.04, 0.13, 10.1], [0.92, 1.83, 13.17], [-2.05, 3.78, 13.17], [1.13, 5.38, 13.17], [-3.17, 5.5, 14.59], [0.0, 3.67, 14.59], [-0.92, 1.83, 16.0], [-1.13, 5.38, 16.0], [2.05, 3.79, 16.0], [4.09, 0.0, 19.04], [1.13, 1.95, 19.04], [4.3, 3.54, 19.04], [0.0, 3.67, 20.46], [3.17, 1.83, 20.46], [-0.92, 5.5, 21.87], [2.05, 3.55, 21.87], [-1.13, 1.95, 21.87], [4.14, 3.7, 24.91], [4.25, 0.08, 24.91], [1.07, 1.8, 24.9], [3.15, 1.86, 26.27], [-0.04, 0.11, 26.33], [2.27, 3.67, 27.74], [5.17, 1.73, 27.72], [2.02, 0.19, 27.74], [0.91, 9.16, 7.27], [1.13, 5.63, 7.27], [-2.04, 7.2, 7.27], [-0.0, 7.33, 8.69], [9.52, 5.5, 8.69], [-0.92, 9.16, 10.1], [2.04, 7.21, 10.11], [-1.13, 5.63, 10.1], [-2.25, 7.33, 13.17], [-5.22, 9.28, 13.17], [-2.05, 10.88, 13.17], [-6.35, 11.0, 14.59], [-3.17, 9.16, 14.59], [-4.09, 7.33, 16.0], [-4.3, 10.88, 16.0], [-1.13, 9.28, 16.0], [0.92, 5.5, 19.04], [-2.05, 7.45, 19.04], [1.13, 9.04, 19.04], [-3.17, 9.16, 20.46], [0.0, 7.33, 20.46], [-4.09, 10.99, 21.87], [-1.13, 9.04, 21.87], [-4.3, 7.45, 21.87], [0.98, 9.16, 25.0], [1.2, 5.64, 24.92], [-1.99, 7.23, 24.82], [-0.01, 7.3, 26.31], [9.5, 5.52, 26.17], [-0.94, 9.11, 27.76], [2.02, 7.13, 27.87], [-1.16, 5.54, 27.61], [10.43, 3.67, 7.27], [10.66, 0.13, 7.27], [7.48, 1.7, 7.27], [9.52, 1.83, 8.69], [6.34, 0.0, 8.69], [8.6, 3.66, 10.1], [11.56, 1.71, 10.11], [8.39, 0.13, 10.1], [7.27, 1.83, 13.17], [4.3, 3.78, 13.17], [7.47, 5.38, 13.17], [3.17, 5.5, 14.59], [6.35, 3.67, 14.59], [5.43, 1.83, 16.0], [5.22, 5.38, 16.0], [8.4, 3.79, 16.0], [10.44, 0.0, 19.04], [7.48, 1.95, 19.04], [10.65, 3.54, 19.04], [6.35, 3.67, 20.46], [9.52, 1.83, 20.46], [5.43, 5.5, 21.87], [8.39, 3.55, 21.87], [5.22, 1.95, 21.87], [10.39, 3.64, 24.8], [10.57, 0.09, 24.98], [7.4, 1.66, 24.89], [9.44, 1.88, 26.28], [-0.08, 10.98, 26.33], [8.5, 3.75, 27.6], [11.47, 1.79, 27.73], [8.27, 0.23, 27.86], [7.25, 9.16, 7.27], [7.48, 5.63, 7.27], [4.31, 7.2, 7.27], [6.34, 7.33, 8.69], [3.17, 5.5, 8.69], [5.43, 9.16, 10.1], [8.39, 7.21, 10.11], [5.22, 5.63, 10.1], [4.09, 7.33, 13.17], [1.13, 9.28, 13.17], [4.3, 10.88, 13.17], [0.0, 11.0, 14.59], [3.17, 9.16, 14.59], [2.25, 7.33, 16.0], [2.05, 10.88, 16.0], [5.22, 9.28, 16.0], [7.27, 5.5, 19.04], [4.3, 7.45, 19.04], [7.47, 9.04, 19.04], [3.17, 9.16, 20.46], [6.35, 7.33, 20.46], [2.25, 10.99, 21.87], [5.22, 9.04, 21.87], [2.05, 7.45, 21.87], [7.22, 9.27, 24.91], [7.43, 5.71, 24.82], [4.27, 7.31, 25.0], [6.38, 7.4, 26.3], [3.23, 5.49, 26.35], [5.5, 9.25, 27.85], [8.47, 7.27, 27.62], [5.29, 5.68, 27.76], [8.52, 3.03, 50.35], [6.7, 5.13, 49.84], [-3.27, 5.66, 47.94], [8.52, 3.04, 46.18], [6.7, 5.14, 45.3], [8.52, 3.04, 43.29], [6.7, 5.14, 42.41], [9.42, 5.66, 40.6], [8.52, 3.04, 38.78], [6.7, 5.14, 37.91], [8.52, 3.04, 35.89], [6.7, 5.14, 35.02], [9.42, 5.66, 33.23], [8.51, 3.03, 31.37], [6.68, 5.13, 30.79], [3.08, 9.32, 50.35], [7.61, 0.42, 49.84], [10.33, 0.95, 47.94], [3.07, 9.32, 46.18], [7.61, 0.42, 45.3], [3.08, 9.32, 43.29], [7.61, 0.42, 42.41], [10.33, 0.95, 40.6], [3.07, 9.32, 38.78], [7.61, 0.42, 37.91], [3.08, 9.32, 35.89], [7.61, 0.42, 35.03], [10.32, 0.91, 33.2], [3.08, 9.32, 31.36], [7.64, 0.42, 30.61], [-1.46, 10.89, 50.35], [3.08, 1.99, 49.84], [5.8, 2.52, 47.94], [-1.46, 10.89, 46.18], [3.07, 1.99, 45.3], [-1.46, 10.9, 43.29], [3.08, 1.99, 42.41], [5.8, 2.52, 40.6], [-1.46, 10.89, 38.78], [3.07, 1.99, 37.91], [-1.46, 10.9, 35.89], [3.08, 1.99, 35.03], [5.8, 2.5, 33.22], [-1.44, 10.91, 31.35], [3.07, 2.0, 30.79], [3.98, 4.61, 50.35], [2.17, 6.7, 49.84], [4.89, 7.23, 47.94], [3.98, 4.61, 46.18], [2.17, 6.71, 45.3], [3.98, 4.61, 43.29], [2.17, 6.71, 42.41], [4.89, 7.23, 40.6], [3.98, 4.61, 38.78], [2.17, 6.71, 37.91], [3.98, 4.61, 35.89], [2.17, 6.71, 35.03], [4.87, 7.25, 33.21], [3.96, 4.63, 31.37], [2.15, 6.73, 30.61], [-0.55, 6.18, 50.35], [-2.37, 8.27, 49.84], [0.36, 8.8, 47.94], [-0.55, 6.18, 46.18], [-2.37, 8.28, 45.3], [-0.55, 6.18, 43.29], [-2.37, 8.28, 42.41], [0.35, 8.8, 40.6], [-0.55, 6.18, 38.78], [-2.37, 8.28, 37.91], [-0.55, 6.18, 35.89], [-2.36, 8.28, 35.02], [0.38, 8.81, 33.2], [-0.55, 6.19, 31.38], [-2.37, 8.29, 30.79], [7.61, 7.75, 50.35], [5.8, 9.84, 49.84], [-4.18, 10.37, 47.94], [7.61, 7.75, 46.18], [5.79, 9.85, 45.3], [7.61, 7.75, 43.29], [5.8, 9.85, 42.41], [-4.18, 10.37, 40.6], [7.61, 7.75, 38.78], [5.79, 9.85, 37.91], [7.61, 7.75, 35.89], [5.79, 9.85, 35.03], [-4.2, 10.37, 33.22], [7.6, 7.76, 31.38], [5.78, 9.81, 30.62], [0.36, 1.46, 50.35], [-1.46, 3.56, 49.84], [1.26, 4.09, 47.94], [0.35, 1.47, 46.18], [-1.46, 3.57, 45.3], [0.35, 1.47, 43.29], [-1.46, 3.56, 42.41], [1.26, 4.09, 40.6], [0.35, 1.47, 38.78], [-1.46, 3.57, 37.91], [0.35, 1.47, 35.89], [-1.46, 3.56, 35.02], [1.27, 4.11, 33.22], [0.35, 1.44, 31.36], [-1.45, 3.56, 30.81]], "largest_force_eV_per_A": 0.028}, "run_times": ["structure search with the learned potential PET-MAD and D3 (233 atoms): 319 s on 16 vCPUs (AMD EPYC).", "r²SCAN+rVV10 potentials and edges of a bulk crystal in our DFT code, 2 runs (5 to 8 atoms): 6 to 7 s each on 16 vCPUs (AMD EPYC, Intel Xeon).", "HSE06 band edges of a bulk crystal in our DFT code, 2 runs (5 to 8 atoms): 7 to 12 s each on 16 vCPUs (AMD EPYC).", "r²SCAN+rVV10 relaxation of a slab in our DFT code, 3 runs (105 to 233 atoms): 79 to 862 s each on 16 vCPUs (AMD EPYC).", "r²SCAN+rVV10 single point of a slab in our DFT code, 3 runs (105 to 233 atoms): 42 to 417 s each on 16 vCPUs (AMD EPYC, Intel Xeon)."]}